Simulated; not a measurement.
{"formula": "TiMnC", "space_group": "P-62m", "property": "magnetic ground state among collinear orders", "method": {"name": "r²SCAN", "program": "dft", "known_error": "On metals of V to Ni other than oxides and halides in our tests, it told rightly whether a magnet has a net moment or is an antiferromagnet in 82 of 96, made strong magnets' net moments 14% too large on average, and gave moments to 13 of 22 that have no magnetic order. Its competing phases and elements may have used any of our builds. Put on one zero, their energies agreed within 0.13 meV per atom in nine of ten, but about one magnetic run in fifty ended in another state."}, "caution": "Some of these results are doubtful; see the notes after them.", "structure": {"cell": {"a": 5.829, "c": 2.926}, "sites": [["Ti", "3f", 0.4077, 0, 0], ["Mn", "3g", 0.7526, 0, 0.5], ["C", "1a", 0, 0, 0], ["C", "2d", "1/3", "2/3", 0.5]], "relaxed_in": "r²SCAN", "starting_structure": "a guess, made by putting other elements into a known structure and scaling its cell"}, "values": {"magnetic_order": "none", "kind_of_order_is_decided_in_this_method": true, "net_moment_μB_per_formula_unit": 0.0}, "ground_state": {"method": "r²SCAN", "program": "dft", "energy_above_hull_meV_per_atom": 229}, "notes_on_the_results": {"notes": ["The crystal's relaxation moved far from the starting structure.", "No lower state came from starting with parallel or opposed spins."]}}